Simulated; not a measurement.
{"property": "nucleation of a metal on a surface: a small cluster, flat against heaped", "metal": "Ru", "atoms": 6, "substrate": "bare TaC(100)", "series": ["Ru clusters on bare TaC(100), by the number of atoms", "Clusters of 6 atoms on bare TaC(100), by the metal", "Clusters of 6 Ru atoms, by the substrate"], "slab": "The slab was cut from the bulk crystal, with 4 atomic layers. The lowest 2 are held at the bulk's places. Its cell has 104 atoms. ", "method": "Plane-wave PAW DFT, with a dipole correction, a 3×3 k-mesh and 0.15 eV of Gaussian smearing, from which the energies are extrapolated to none. r²SCAN+rVV10 (cutoff 450 eV) chose the structures. RPBE (420 eV) and PBEsol (420 eV) relaxed those again wherever they give a value, with no wider search. All are on r²SCAN+rVV10's lattice. In the DFT code each final energy had a search for lower electronic states with collinear spins, which doesn't try every magnetic order. There is no spin–orbit, zero-point or thermal term, and no vibrations were calculated. The free atom is in each method's lowest state, which needn't be the real atom's.", "search": "The learned potentials PET-MAD-S v1.6.0 and PET-OMat-S v1.0.0 (with D3) and a third one relaxed 490 random, grown and altered starts, and any that split or came within 4.3 Å of its periodic image was dropped. r²SCAN+rVV10 at 450 eV on a 2×2 k-mesh shifted off Γ began to relax 21 of their low structures, and went on with 4, of which 2 had the full settings. A potential also chose some of the relaxations' steps, but every structure here ends on DFT's own forces (at most 0.06 eV/Å, or 0.08 in the other relaxed methods).", "definitions": "A cluster is heaped if an atom sits on top of others, or stands over 1.2 Å above one and clearly further from the slab, so an upright one counts. Any other is called flat, and can be tilted, puckered or even three-dimensional. Either may be a saddle. One under which a bond of the slab has parted counts apart, as reacted. Reactions, alloying and defects weren't searched for. But for their difference, the energies are of the lower of flat and heaped, and a positive binding is a gain.", "known_errors": "This method missed our own marks against measurements. In r²SCAN+rVV10, dimers' binding on metals had a median error of 47% (0.09 eV; always guessing the measured median gives 34%), too strong in 6 of 14, with the right sign in 10 of 11 changes over 0.1 eV. Lone atoms' binding, nearly all on metals, had a median error of 26% (0.53 eV; always guessing the measured median gives 15%), too strong in 21 of 26, with the right sign in 48 of 62 changes over 0.1 eV. Whether the flat cluster of six is the lower gave the observed wetting in 50 of 59 pairs, and wrongly said 'wets' in 9 and 'does not wet' in 0, while guessing that metals alone are wetted gets 50. No nitride, silica or passivated face was among these. A search of twice the effort from another seed, on 25 random pairs of this sort, ended over 0.1 eV lower for 8 of 129 structures and as much higher for 1 (by at most 1.2 eV, or 11% of that one's binding against free atoms). It found 6 forms that the first hadn't, and missed 3. With a denser mesh (and a metal one layer thicker) or a wider sheet, the binding per atom of 12 clusters of four against free atoms moved by at most 0.09 eV (2%). Heaped less flat moved by at most 0.11 eV (10% of its mean size), but for one case whose new search missed the lowest heap, by 2.0 eV.", "doubts": ["Some of these results are doubtful; see the notes after them."], "energies_eV": {"heaped less flat, for the whole cluster (positive if flat is lower)": {"r²SCAN+rVV10": 0.12, "RPBE": 0.07, "PBEsol": 0.39}, "binding per atom, against lone adatoms": {"r²SCAN+rVV10": 0.86, "RPBE": 0.72, "PBEsol": 0.92}, "binding of the last atom, against a lone adatom": {"r²SCAN+rVV10": 1.01, "RPBE": 0.79, "PBEsol": 1.36}, "energy per atom over the bulk metal": {"r²SCAN+rVV10": 1.2, "RPBE": 1.04, "PBEsol": 1.18}, "binding per atom, against free atoms": {"r²SCAN+rVV10": 5.47, "RPBE": 4.94, "PBEsol": 6.59}, "binding against two clusters, of 4 and 2 atoms": {"r²SCAN+rVV10": 1.2, "RPBE": 1.09, "PBEsol": 1.34}, "binding against two clusters, of 3 and 3 atoms": {"r²SCAN+rVV10": 1.11, "RPBE": 0.89, "PBEsol": 1.41}}, "agreement_on_the_sign": {"heaped less flat, for the whole cluster (positive if flat is lower)": "all 3 methods agree", "binding per atom, against lone adatoms": "all 3 methods agree"}, "structures_in_r²SCAN+rVV10": {"surface_cell_ang": [[11.35, 0.0], [0.0, 11.35]], "flat": {"shape": "planar", "raised_atoms": 0, "distances_between_neighbours_ang": [2.48, 2.49, 2.5, 2.62, 2.63, 2.63, 2.63], "each_atom's_nearest_in_the_slab_ang": ["C 1.95", "C 1.95", "C 1.98", "C 1.98", "C 1.97", "C 1.97"], "heights_over_the_clean_slab's_highest_atom_but_H_ang": [1.76, 1.76, 1.84, 1.84, 1.83, 1.83], "largest_move_of_a_slab_atom_but_H_ang": 0.17, "bader_charge_e": -0.9, "atoms'_Hirshfeld_moments_muB": [0.3, 0.4, 0.8, -0.9, 0.8, -0.8], "moment_of_the_cell_muB": 0.6, "work_function_eV": 4.27, "binding_within_the_cluster_lifted_off_and_frozen_eV": 14.55, "binding_of_that_frozen_cluster_to_the_slab_eV": 18.28, "distance_to_its_periodic_image_ang": 5.7, "atoms_from_its_middle_ang": ["Ru 1.03 -0.69 -0.05", "Ru -1.03 0.68 -0.05", "Ru -2.49 -1.50 0.03", "Ru 2.49 1.51 0.03", "Ru -0.41 -2.88 0.02", "Ru 0.41 2.88 0.02"], "nearest_slab_atoms_ang": ["C 1.32 -0.88 -1.97", "C -1.32 0.88 -1.97", "C -0.43 -3.51 -1.85", "C 0.43 3.50 -1.85", "C -3.07 -1.75 -1.85", "C 3.07 1.74 -1.85", "Ta -0.87 -1.31 -1.97", "Ta 0.87 1.31 -1.97", "Ta 1.82 -3.10 -1.93", "Ta -1.82 3.10 -1.93", "Ta -3.56 0.48 -1.92", "Ta 3.56 -0.48 -1.92", "Ta 2.68 4.00 -1.92", "Ta -2.68 -4.00 -1.92"]}, "heaped": {"shape": "three-dimensional", "raised_atoms": 1, "distances_between_neighbours_ang": [2.45, 2.46, 2.46, 2.51, 2.55, 2.66, 2.67, 2.69, 2.83], "each_atom's_nearest_in_the_slab_ang": ["C 1.95", "C 1.97", "C 1.97", "C 1.96", "C 1.95", "Ta 3.46"], "heights_over_the_clean_slab's_highest_atom_but_H_ang": [1.8, 1.81, 1.82, 1.79, 1.78, 3.36], "largest_move_of_a_slab_atom_but_H_ang": 0.16, "bader_charge_e": -1.08, "atoms'_Hirshfeld_moments_muB": [0.7, 0.8, 0.4, 0.5, 0.6, 1.0], "moment_of_the_cell_muB": 3.2, "work_function_eV": 4.04, "binding_within_the_cluster_lifted_off_and_frozen_eV": 15.34, "binding_of_that_frozen_cluster_to_the_slab_eV": 17.37, "distance_to_its_periodic_image_ang": 5.2, "atoms_from_its_middle_ang": ["Ru -0.18 2.61 -0.26", "Ru -1.71 0.43 -0.25", "Ru 0.38 -1.23 -0.24", "Ru 2.02 1.07 -0.27", "Ru -0.70 -3.54 -0.28", "Ru 0.19 0.67 1.30"], "nearest_slab_atoms_ang": ["C -1.16 -4.05 -2.11", "C -0.26 2.98 -2.17", "C 2.39 1.20 -2.19", "C 0.63 -1.41 -2.19", "C -2.04 0.32 -2.19", "Ta 1.12 -3.64 -2.10", "Ta -1.66 -1.87 -2.10", "Ta 0.18 0.77 -2.16", "Ta 2.87 -1.01 -2.13", "Ta -2.50 2.54 -2.11", "Ta 1.98 3.43 -2.11", "Ta -0.71 5.13 -2.14", "Ta -4.22 -0.11 -2.19", "Ta 4.57 1.65 -2.18"]}}, "lone_adatom": {"binding_against_the_free_atom_eV": {"r²SCAN+rVV10": 4.61, "RPBE": 4.22, "PBEsol": 5.66}, "in_r²SCAN+rVV10": {"each_atom's_nearest_in_the_slab_ang": ["C 1.85"], "heights_over_the_clean_slab's_highest_atom_but_H_ang": [1.67], "largest_move_of_a_slab_atom_but_H_ang": 0.18, "bader_charge_e": -0.41, "atoms'_Hirshfeld_moments_muB": [0.0], "moment_of_the_cell_muB": 0.0, "work_function_eV": 3.42}}, "free_atom's_unpaired_electrons": {"r²SCAN+rVV10": 4.0, "RPBE": 4.0, "PBEsol": 4.0}, "bulk_metal_cohesive_energy_eV": {"r²SCAN+rVV10": 6.67, "RPBE": 5.98, "PBEsol": 7.77}, "clean_slab_in_r²SCAN+rVV10": {"work_function_eV": 3.57}, "other_runs": "Those of the lone adatom, the clean slab and the other references are in this pair's record of two atoms, and each smaller cluster's in its own.", "notes_on_the_results": {"doubts": ["With 6 Ru a learned potential gave a lower structure that came too near its periodic image, such as an endless chain, so a larger cell may hold a lower and longer shape."]}, "run_times": ["relaxations with a learned potential, and not DFT, 5 runs (110 atoms): 1 to 28 s each on one shared H100.", "search for a cluster's structures on the learned potential PET-MAD-S v1.6.0 (110 atoms): 485 s on 8 vCPUs (AMD EPYC).", "search for a cluster's structures on the learned potential PET-OMat-S v1.0.0 (110 atoms): 350 s on 8 vCPUs (Intel Xeon).", "r²SCAN+rVV10 points of a first look at a cluster, in the DFT code, 8 runs (110 atoms): 202 to 1,097 s each on 16 vCPUs (AMD EPYC, Intel Xeon).", "r²SCAN+rVV10 points of a first look at a cluster (first steps chosen on PET-MAD-S v1.6.0, corrected to them), in the DFT code, 7 runs (110 atoms): 245 to 647 s each on 16 vCPUs (AMD EPYC, Intel Xeon).", "r²SCAN+rVV10 points of a first look at a cluster (first steps chosen on PET-OMat-S v1.0.0, corrected to them), in the DFT code, 6 runs (110 atoms): 264 to 867 s each on 16 vCPUs (AMD EPYC, Intel Xeon).", "r²SCAN+rVV10 points that relax a cluster (first steps chosen on PET-MAD-S v1.6.0, corrected to them), in the DFT code, 4 runs (110 atoms): 459 to 1,874 s each on 16 vCPUs (AMD EPYC, Intel Xeon).", "r²SCAN+rVV10 points that relax a cluster, with the search for lower states (first steps chosen on PET-MAD-S v1.6.0, corrected to them), in the DFT code, 2 runs (110 atoms): 1,633 to 2,970 s each on 32 vCPUs (AMD EPYC, Intel Xeon).", "RPBE points that relax a cluster, with the search for lower states (first steps chosen on PET-MAD-S v1.6.0, corrected to them), in the DFT code, 2 runs (110 atoms): 1,048 to 1,485 s each on 32 vCPUs (AMD EPYC, Intel Xeon).", "PBEsol points that relax a cluster, with the search for lower states (first steps chosen on PET-MAD-S v1.6.0, corrected to them), in the DFT code, 2 runs (110 atoms): 719 to 747 s each on 32 vCPUs (AMD EPYC).", "r²SCAN+rVV10 single points of a cluster lifted off its slab, with the search for lower states, in the DFT code, 2 runs (6 atoms): 1,760 to 1,998 s each on 8 vCPUs (Intel Xeon)."]}